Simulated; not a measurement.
{"material": "Fm-3m TiC(100) on I4/mmm Sr₄P₂O(001)", "family": "metals on semiconductors and insulators", "design": {"substrate": "Sr4P2O", "film": "TiC", "fit": 1}, "method": "One abrupt interface between two stoichiometric slabs in vacuum, at 0 K, with the film strained to the substrate. Indices are on the axes of each space group's standard setting. Each crystal was relaxed beforehand in r²SCAN+rVV10 in VASP. The learned potential PET-MAD ranked its faces and endings, and with D3 chose the arrangement, and but for magnetic metals and some other magnets set the film's thinning and inner displacements and each slab's far face, which DFT holds as they are. r²SCAN+rVV10 in our DFT code (PAW, 480 eV, dipole correction) relaxed up to 6 Å on each side of the interface, and the same atoms of each slab alone, for up to three pairs of endings. The values are those of the pair with the highest work of separation less the cost of its two cuts, which is the potential's less what the bare slabs gain in DFT. Band edges are those of the unstrained bulk crystals in HSE06, plus any spin–orbit shift from r²SCAN in VASP, lined up by the atoms' potentials in each slab's middle, and followed to the interface along any field there.", "check_against_measurements": {"summary": "The barriers were compared with published measurements on 249 pairs, whatever face was measured and with a pair's two barriers related by its measured gap, and were 0.45 eV off for electrons and 0.53 for holes (root mean square), with the largest misses on wide gaps. Their differences between two substrates under one metal beat predicting none, though for electrons only narrowly without the gaps of over 5 eV, but those between two metals on one substrate didn't: they were 0.44 eV off against 0.38, though 70% of those measured at 0.2 eV or more had the right sign. The works were compared with those of 62 pairs, mostly from liquid drops on ceramics or glass and then raised by 28% (the median by which the solid metals' calculated surface energies exceed their liquids' measured surface tensions), and were 0.76 J/m² too high on average, most of all on nitrides, SiC and diamond, and their differences were worse than predicting none (1.04 against 0.54 J/m²). The dipole is unchecked. Where two metals' barriers were calculated to differ by 0.65 eV or more, the measured difference was typically a third of that, so a ranking of metals is the calculation's, and may not hold in real contacts. The 25 electron barriers that were calculated at 0.6 eV or less, with 1.5 eV or more for holes, were 0.5 eV too low on average. About a fifth of the library was added after this comparison: most of its magnets, ordered alloys and semimetals, every crystal of over 24 atoms, and those with Pr, Nd or a noble gas. Eleven electron barriers with those metals, seven of them Cr's, were then 0.77 eV off, or 0.43 without Cr on BN, which was 2.2 eV too low. Three more were stopped unfinished.", "properties": {"electron barrier": {"bar": "missed, with an error in a change of substrate of 0.63 eV, against a bar of 0.40 and 1.31 for predicting no change", "least_change_taken_as_resolved": "0.65 eV"}, "hole barrier": {"bar": "missed, with an error in a change of substrate of 0.80 eV, against a bar of 0.40 and 1.71 for predicting no change", "least_change_taken_as_resolved": "0.8 eV"}}, "failed": {"a barrier's change between two metals on one substrate": "an error of 0.44 eV, against a bar of 0.40 and 0.38 for predicting no change", "work of separation": "an error in a change of 1.04 J/m², against a bar of 0.45 and 0.54 for predicting no change"}}, "warnings": ["Nothing tests how far the two crystals would react in time, or whether this interface could be grown. Other faces, endings or oxygen contents can give very different values."], "caution": "Some of these results are doubtful; see the notes after them.", "substrate": {"formula": "Sr4P2O", "space_group": "I4/mmm", "lattice_lengths_A": [4.796, 4.796, 15.947], "face": "(001)", "cells_in_the_ending": 1, "outer_planes_before_relaxing": "Sr, P at 0.6 Å, Sr₂O at 2.8 Å", "on_the_relaxed_bare_face": "each element's outermost atom lies at a depth of 0.0 Å for Sr, 0.5 Å for P and 2.5 Å for O", "hse06_gap_eV": 1.91, "r2scan_rvv10_gap_without_spin_orbit_coupling_eV": 1.52, "spin_orbit_coupling_included": true, "bare_ionisation_energy_eV": 3.79, "bare_electron_affinity_eV": 1.89}, "film": {"formula": "TiC", "space_group": "Fm-3m", "lattice_lengths_A": [4.326, 4.326, 4.326], "face": "(100)", "cells_in_the_ending": 1, "outer_planes_before_relaxing": "TiC, TiC at 2.2 Å", "on_the_relaxed_bare_face": "each element's outermost atom lies at a depth of 0.0 Å for C and 0.1 Å for Ti", "note": "The lattice lengths are the unstrained crystal's, and the bare levels the strained film's.", "bare_work_function_eV": 4.62}, "fit": "5 cells of TiC(100) on 2 of Sr₄P₂O(001), with [031] along [1-10], in 46.0 Å² and 102 atoms; the film is strained by −0.8% and −0.8% in the plane and +0.6% along its normal", "values": {"electron_barrier_eV": 1.37, "hole_barrier_eV": 0.53, "work_of_separation_J_per_m2": 0.74, "shortest_distance_across_A": 2.83, "interface_dipole_eV": 1.36}, "standard_errors": {}, "definitions": {"electron_barrier_eV": "The substrate's conduction edge less the Fermi level.", "hole_barrier_eV": "The Fermi level less the substrate's valence edge.", "work_of_separation_J_per_m2": "The energy to part the interface into two relaxed slabs, with the film still strained.", "shortest_distance_across_A": "The shortest distance between an atom of the substrate and one of the film.", "interface_dipole_eV": "How far joining raises the film's levels against the substrate's, from where a common vacuum level puts them."}, "search": ["the learned potential PET-MAD, with D3's dispersion, relaxed 32 placings, and has a work of separation of 0.93 J/m² for this one", "Sr₄P₂O ends, before relaxing and in one cell of its face, in Sr, P at 0.6 Å, Sr₂O at 2.8 Å", "TiC ends, before relaxing and in one cell of its face, in TiC, TiC at 2.2 Å"], "other_endings": [], "bonding": "shortest distance across 2.83 Å (C–Sr, the film's atom first); contacts within 1.17 times their covalent radii and 0.7 Å of both atoms' shortest: C–Sr 4.3 per nm² at 2.83 Å, Ti–Sr 4.3 per nm² at 3.26 Å", "structure": {"cell_A": [[4.796, 4.796, 0.0], [-4.796, 4.796, 0.0], [0.0, 0.0, 50.4]], "symbols": "Sr P Sr Sr O P Sr Sr P Sr Sr O P Sr Sr P Sr Sr O P Sr Sr P Sr Sr O P Sr Sr P Sr Sr O P Sr Sr P Sr Sr O P Sr Ti C Ti C Ti C Ti C Ti C Ti C Ti C Ti C Ti C Ti C Ti C Ti C Ti C Ti C Ti C Ti C Ti C Ti C Ti C Ti C Ti C Ti C Ti C Ti C Ti C Ti C Ti C Ti C Ti C Ti C", "substrate_atoms": 42, "positions_from_the_learned_potential_A": [[0.0, 0.01, 7.65], [2.39, 2.39, 8.22], [-2.4, 4.8, 10.36], [-0.0, 2.4, 10.36], [-0.0, 9.59, 10.24], [2.4, 2.4, 12.57], [0.0, 0.0, 13.21], [2.4, 2.4, 15.6], [4.8, 4.8, 16.24], [0.0, 2.4, 18.39], [-2.4, 4.8, 18.39], [2.4, 2.4, 18.39], [0.0, 0.0, 20.54], [2.4, 2.4, 21.18], [0.0, 0.0, 23.57], [2.4, 2.4, 24.21], [-2.39, 4.88, 26.26], [-0.09, 2.39, 26.36], [4.79, 4.79, 26.26], [-2.36, 7.04, 28.53], [-4.51, 4.9, 29.16], [0.0, 4.81, 7.65], [2.39, 7.19, 8.22], [2.4, 4.8, 10.36], [-0.0, 7.19, 10.36], [-0.0, 4.79, 10.24], [-2.4, 2.4, 12.57], [0.0, 4.8, 13.21], [-2.4, 2.4, 15.6], [-0.0, 4.8, 16.24], [0.0, 7.19, 18.39], [2.4, 4.8, 18.39], [-2.4, 2.4, 18.39], [0.0, 4.8, 20.54], [-2.4, 2.4, 21.18], [0.0, 4.8, 23.57], [2.4, 7.19, 24.21], [2.41, 4.68, 26.54], [0.11, 7.19, 26.44], [0.02, 4.78, 26.27], [-2.39, 2.53, 28.51], [-0.28, 4.69, 29.15], [-0.96, 4.35, 42.65], [-1.92, 6.27, 42.75], [-1.92, 6.27, 40.55], [-0.96, 4.35, 40.57], [-0.96, 4.35, 38.39], [-1.92, 6.27, 38.4], [-1.92, 6.27, 36.23], [-0.96, 4.35, 36.22], [-0.98, 4.37, 34.06], [-1.92, 6.27, 34.02], [-1.93, 6.32, 31.86], [-0.94, 4.36, 31.8], [1.92, 3.39, 42.65], [0.96, 5.31, 42.75], [0.96, 5.31, 40.55], [1.92, 3.39, 40.57], [1.92, 3.39, 38.39], [0.96, 5.31, 38.4], [0.95, 5.31, 36.24], [1.92, 3.39, 36.23], [1.91, 3.38, 34.1], [0.95, 5.32, 34.08], [0.99, 5.32, 32.06], [1.9, 3.42, 31.93], [2.88, 6.27, 42.65], [-2.88, 3.39, 42.75], [-2.88, 3.39, 40.55], [2.88, 6.27, 40.57], [2.88, 6.27, 38.39], [-2.88, 3.39, 38.4], [-2.88, 3.4, 36.23], [2.88, 6.27, 36.23], [2.88, 6.29, 34.1], [-2.88, 3.4, 34.02], [-2.87, 3.35, 31.88], [2.89, 6.25, 31.94], [-3.84, 5.31, 42.65], [-0.0, 2.43, 42.75], [-0.0, 2.43, 40.55], [-3.84, 5.31, 40.57], [-3.84, 5.31, 38.39], [0.0, 2.43, 38.4], [-0.0, 2.44, 36.23], [-3.83, 5.31, 36.22], [-3.82, 5.31, 34.06], [-0.0, 2.43, 34.06], [-0.0, 2.43, 32.0], [-3.86, 5.3, 31.8], [-0.0, 7.23, 42.65], [3.84, 4.35, 42.75], [3.84, 4.35, 40.55], [-0.0, 7.23, 40.57], [0.0, 7.23, 38.39], [3.84, 4.35, 38.4], [3.84, 4.35, 36.24], [-0.0, 7.23, 36.22], [-0.0, 7.23, 34.08], [3.84, 4.35, 34.08], [3.81, 4.35, 32.06], [-0.0, 7.23, 31.84]], "relaxed_positions_A": [[0.0, 0.01, 7.65], [2.39, 2.39, 8.22], [-2.4, 4.8, 10.36], [-0.0, 2.4, 10.36], [-0.0, 9.59, 10.24], [2.4, 2.4, 12.57], [0.0, 0.0, 13.21], [2.4, 2.4, 15.6], [4.8, 4.8, 16.24], [0.0, 2.4, 18.39], [-2.4, 4.8, 18.39], [2.4, 2.4, 18.39], [0.0, 0.0, 20.54], [2.4, 2.4, 21.18], [0.0, 0.0, 23.57], [2.4, 2.4, 24.21], [-2.39, 4.88, 26.23], [-0.1, 2.39, 26.34], [4.79, 4.8, 26.31], [-2.37, 7.07, 28.52], [-4.54, 4.86, 29.08], [0.0, 4.81, 7.65], [2.39, 7.19, 8.22], [2.4, 4.8, 10.36], [-0.0, 7.19, 10.36], [-0.0, 4.79, 10.24], [-2.4, 2.4, 12.57], [0.0, 4.8, 13.21], [-2.4, 2.4, 15.6], [0.0, 4.8, 16.24], [0.0, 7.19, 18.39], [2.4, 4.8, 18.39], [-2.4, 2.4, 18.39], [0.0, 4.8, 20.54], [-2.4, 2.4, 21.18], [0.0, 4.8, 23.57], [2.4, 7.19, 24.21], [2.4, 4.69, 26.48], [0.1, 7.19, 26.38], [0.01, 4.79, 26.31], [-2.4, 2.51, 28.51], [-0.25, 4.74, 29.08], [-0.96, 4.35, 42.66], [-1.92, 6.27, 42.76], [-1.92, 6.27, 40.56], [-0.96, 4.35, 40.58], [-0.96, 4.35, 38.41], [-1.92, 6.27, 38.41], [-1.92, 6.27, 36.24], [-0.96, 4.35, 36.23], [-0.98, 4.36, 34.08], [-1.93, 6.27, 34.03], [-1.93, 6.3, 31.88], [-0.94, 4.36, 31.8], [1.91, 3.39, 42.66], [0.96, 5.31, 42.76], [0.96, 5.31, 40.56], [1.91, 3.39, 40.58], [1.92, 3.39, 38.41], [0.96, 5.31, 38.41], [0.95, 5.31, 36.25], [1.91, 3.39, 36.23], [1.91, 3.38, 34.11], [0.95, 5.32, 34.08], [0.97, 5.32, 32.05], [1.9, 3.42, 31.9], [2.87, 6.27, 42.66], [-2.88, 3.39, 42.76], [-2.88, 3.39, 40.56], [2.87, 6.27, 40.58], [2.87, 6.27, 38.41], [-2.88, 3.39, 38.41], [-2.88, 3.4, 36.24], [2.88, 6.27, 36.23], [2.88, 6.28, 34.11], [-2.88, 3.4, 34.03], [-2.87, 3.36, 31.89], [2.89, 6.25, 31.91], [-3.84, 5.31, 42.66], [-0.0, 2.43, 42.76], [-0.0, 2.44, 40.56], [-3.84, 5.31, 40.58], [-3.84, 5.31, 38.41], [-0.0, 2.43, 38.41], [-0.0, 2.43, 36.25], [-3.84, 5.31, 36.23], [-3.82, 5.31, 34.08], [-0.0, 2.43, 34.06], [-0.0, 2.43, 31.99], [-3.86, 5.3, 31.8], [-0.0, 7.23, 42.66], [3.83, 4.35, 42.76], [3.83, 4.35, 40.56], [-0.0, 7.23, 40.58], [-0.0, 7.23, 38.41], [3.83, 4.35, 38.41], [3.84, 4.35, 36.25], [-0.0, 7.23, 36.23], [-0.0, 7.23, 34.1], [3.84, 4.35, 34.08], [3.82, 4.35, 32.05], [-0.0, 7.23, 31.84]], "largest_force_eV_per_A": 0.054}, "notes_on_the_results": {"known_limit": "Against measurements of liquid metals on crystals with a gap, this method's works of separation did worse than predicting no change. They are those of ideal, clean faces, and can be many times the measured ones, above all on diamond, SiC and nitrides. Our DFT code often warns that a k-mesh, which is shifted off Γ, lacks the crystal's symmetry. For 107 bulk crystals with that warning, the HSE06 gaps were within 0.1 eV of VASP's. Its effect on the slabs is untested. "}, "run_times": ["structure search with the learned potential PET-MAD and D3 (102 atoms): 96 s on 16 vCPUs (AMD EPYC).", "r²SCAN+rVV10 potentials and edges of a bulk crystal in our DFT code (7 atoms): 6 s on 16 vCPUs (AMD EPYC).", "HSE06 band edges of a bulk crystal in our DFT code (7 atoms): 9 s on 16 vCPUs (AMD EPYC).", "r²SCAN+rVV10 relaxation of a slab in our DFT code, 3 runs (42 to 102 atoms): 76 to 430 s each on 16 vCPUs (AMD EPYC).", "r²SCAN+rVV10 single point of a slab in our DFT code, 3 runs (42 to 102 atoms): 78 to 224 s each on 16 vCPUs (AMD EPYC)."]}